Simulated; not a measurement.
{"formula": "Gd4CoAt5", "space_group": "P-1", "property": "altermagnetism and spin splitting", "method": {"name": "r²SCAN+rVV10", "program": "dft", "known_error": "Its classing of a given order agreed with a second analysis for all 137 antiferromagnets in our tests, so it is as sure as the calculated order and structure."}, "notes": ["These values belong to the calculated collinear order, which may well not be the real one, and another order would have others.", "The values leave out spin–orbit coupling.", "The remaining notes are on the crystal's structure and ground state.", "Nearly all the compounds of At from which the hull is built are copies of like elements' compounds, so a missing competing phase is likelier than usual.", "Spin–orbit coupling, left out unless a result names it, is strong in At. In our r²SCAN tests it raised four astatides' formation energies by 0.2 eV per At atom, lowered KAtF₄'s by as much, and narrowed the astatides' gaps by up to 0.9 eV.", "r²SCAN+rVV10 can give a metal moments that are too large, or that the real one lacks, and can choose the wrong order."], "caution": "The crystal's structure or ground state is in some doubt; see the notes after the results.", "structure": {"cell": {"a": 4.228, "b": 8.993, "c": 9.883, "alpha": 102.69, "beta": 102.18, "gamma": 91.17}, "sites": [["Gd", "2i", 0.1342, 0.0681, 0.2696], ["Gd", "2i", 0.472, 0.2037, 0.0004], ["Co", "1a", 0, 0, 0], ["At", "1c", 0, 0.5, 0], ["At", "2i", 0.3206, 0.6529, 0.6585], ["At", "2i", 0.3363, 0.1772, 0.6518]], "relaxed_in": "r²SCAN+rVV10", "starting_structure": "a guess, made by putting other elements into another crystal's structure, with its cell estimated from like compounds, by learned potentials and a fit to DFT's volumes"}, "values": {"is_altermagnet": false, "largest_spin_moment_within_a_sphere_μB": 7.13}, "ground_state": {"method": "r²SCAN+rVV10", "program": "dft", "energy_above_hull_meV_per_atom": 0, "magnetic_order": "antiferromagnetic", "kind_of_order_is_decided_in_this_method": false}, "notes_on_the_results": {"notes": ["In the calculated order, Co spins are opposed in all of the Co–Co pairs at 4.23 Å. In the calculated order, Gd spins are opposed in all of the Gd2–Gd2 pairs at 3.68 Å and in none of the Gd1–Gd2 pairs at 3.69 Å. An element's sites are numbered as they come in the structure. The real crystal's pattern can be another.", "It isn't an altermagnet, since a translation takes one spin's atoms to the other's, which makes the two spins' bands the same at every k-point. None of the orders that were searched is one.", "The remaining notes are on the crystal's structure and ground state.", "The crystal's relaxation began in space group C2/m with 10 atoms in the primitive cell, and didn't keep that symmetry.", "The magnetic order is undecided, since the lowest states are too close to rank with confidence.", "Against the structure on which the magnetic orders were first compared, the lowest one's relaxation strains the crystal by up to 1.1% and shifts atoms by up to 0.12 Å.", "The ground state's bands, in r²SCAN+rVV10, touch or overlap only slightly, and that functional can close a real gap."]}}